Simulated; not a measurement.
{"material": "F-43m SiC(110) on Pm-3m SrTiO₃(110)", "family": "junctions of semiconductors and insulators", "design": {"substrate": "SrTiO3", "film": "SiC", "fit": 1}, "method": "One abrupt interface between two stoichiometric slabs in vacuum, at 0 K, with the film strained to the substrate. Indices are on the axes of each space group's standard setting. Each crystal was relaxed beforehand in r²SCAN+rVV10 in VASP. The learned potential PET-MAD ranked its faces and endings, and with D3 chose the arrangement, and but for magnetic metals and some other magnets set the film's thinning and inner displacements and each slab's far face, which DFT holds as they are. r²SCAN+rVV10 in our DFT code (PAW, 480 eV, dipole correction) relaxed up to 6 Å on each side of the interface, and the same atoms of each slab alone, for up to three pairs of endings. The values are those of the pair with the highest work of separation less the cost of its two cuts, which is the potential's less what the bare slabs gain in DFT. Band edges are those of the unstrained bulk crystals in HSE06, plus any spin–orbit shift from r²SCAN in VASP, lined up by the atoms' potentials in each slab's middle, and followed to the interface along any field there.", "check_against_measurements": {"summary": "The valence offsets were compared with published measurements on 103 pairs, whatever face was measured, and the conduction offsets on 40, many of them derived from measured gaps. They were 0.91 and 0.93 eV off (root mean square). Half of the valence offsets were within 0.38 eV, but 19 missed by over 1 eV, and the worst by 3.9 eV. Sorted afterwards, those with a face that is said to be made neutral by a partly filled plane, or with a warning of a field, did no better than predicting no change, and those with a gap of over 6 eV were about 1.2 eV off. The work and the dipole are unchecked. About a fifth of the library was added after this comparison: most of its magnets, ordered alloys and semimetals, every crystal of over 24 atoms, and those with Pr, Nd or a noble gas.", "properties": {"valence offset": {"bar": "missed, with a mean error in a change of 0.92 eV, against a bar of 0.35 and 1.76 for predicting no change", "least_change_taken_as_resolved": "0.95 eV"}, "conduction offset": {"bar": "missed, with a mean error in a change of 0.70 eV, against a bar of 0.35 and 1.42 for predicting no change", "least_change_taken_as_resolved": "0.95 eV"}}}, "known_limit": "Our DFT code often warns that a k-mesh, which is shifted off Γ, lacks the crystal's symmetry. For 107 bulk crystals with that warning, the HSE06 gaps were within 0.1 eV of VASP's. Its effect on the slabs is untested.", "warnings": ["Nothing tests how far the two crystals would react in time, or whether this interface could be grown. Other faces, endings or oxygen contents can give very different values."], "caution": "Some of these results are doubtful; see the notes after them.", "substrate": {"formula": "SrTiO3", "space_group": "Pm-3m", "lattice_lengths_A": [3.902, 3.902, 3.902], "face": "(110)", "cells_in_the_ending": 1, "outer_planes_before_relaxing": "O, SrTiO at 1.4 Å, O₂ at 2.8 Å (the cut goes through a plane of O₂, and leaves it partly filled, with O)", "on_the_relaxed_bare_face": "each element's outermost atom lies at a depth of 0.0 Å for O, 1.0 Å for Ti and 1.0 Å for Sr", "hse06_gap_eV": 3.34, "r2scan_rvv10_gap_without_spin_orbit_coupling_eV": 2.27, "spin_orbit_coupling_included": true, "bare_ionisation_energy_eV": 7.16, "bare_electron_affinity_eV": 3.83}, "film": {"formula": "SiC", "space_group": "F-43m", "lattice_lengths_A": [4.35, 4.35, 4.35], "face": "(110)", "cells_in_the_ending": 1, "outer_planes_before_relaxing": "SiC, SiC at 1.5 Å", "on_the_relaxed_bare_face": "each element's outermost atom lies at a depth of 0.0 Å for C and 0.2 Å for Si", "note": "The lattice lengths are the unstrained crystal's, and the bare levels the strained film's.", "hse06_gap_eV": 2.22, "r2scan_rvv10_gap_without_spin_orbit_coupling_eV": 1.68, "spin_orbit_coupling_included": false, "bare_ionisation_energy_eV": 6.98, "bare_electron_affinity_eV": 4.76}, "fit": "3 cells of SiC(110) on 2 of SrTiO₃(110), with [1-1-2] along [1-10], in 43.1 Å² and 142 atoms; the film is strained by +3.6% and +3.6% in the plane and −0.9% along its normal", "values": {"valence_offset_eV": 2.31, "conduction_offset_eV": 1.2, "work_of_separation_J_per_m2": 2.33, "shortest_distance_across_A": 1.7, "interface_dipole_eV": 2.13, "alignment": "staggered (type II), with the lower conduction edge in SrTiO₃ and the higher valence edge in SiC"}, "standard_errors": {"valence_offset_eV": 0.05, "conduction_offset_eV": 0.05, "interface_dipole_eV": 0.05}, "definitions": {"valence_offset_eV": "The film's valence edge less the substrate's.", "conduction_offset_eV": "The film's conduction edge less the substrate's.", "work_of_separation_J_per_m2": "The energy to part the interface into two relaxed slabs, with the film still strained.", "shortest_distance_across_A": "The shortest distance between an atom of the substrate and one of the film.", "interface_dipole_eV": "How far joining raises the film's levels against the substrate's, from where a common vacuum level puts them.", "standard_errors": "Rough allowances for tied endings, a field in a slab, charge in r²SCAN's bands or a semimetal's gap on the k-mesh. They aren't statistical, and leave out the method's own error."}, "search": ["the learned potential PET-MAD, with D3's dispersion, relaxed 32 placings, and has a work of separation of 2.42 J/m² for this one", "SrTiO₃ ends, before relaxing and in one cell of its face, in O, SrTiO at 1.4 Å, O₂ at 2.8 Å (the cut goes through a plane of O₂, and leaves it partly filled, with O)", "SiC ends, before relaxing and in one cell of its face, in SiC, SiC at 1.5 Å"], "other_endings": [], "bonding": "shortest distance across 1.70 Å (Si–O, the film's atom first); contacts within 1.17 times their covalent radii and 0.7 Å of both atoms' shortest: Si–O 7.0 per nm² at 1.70–1.71 Å, C–Ti 2.3 per nm² at 2.05 Å, C–Sr 4.6 per nm² at 2.75–2.91 Å", "structure": {"cell_A": [[0.0, 5.518, 0.0], [-7.804, 0.0, 0.0], [0.0, 0.0, 50.4]], "symbols": "O Sr Ti O O O Sr Ti O O O Sr Ti O O O Sr Ti O O O Sr Ti O O O Sr Ti O O O Sr Ti O O O Sr Ti O O O Sr Ti O O O Sr Ti O O O Sr Ti O O O Sr Ti O O O Sr Ti O O O Sr Ti O O Si C Si C Si C Si C Si C Si C Si C Si C Si C Si C Si C Si C Si C Si C Si C Si C Si C Si C Si C Si C Si C Si C Si C Si C Si C Si C Si C Si C Si C Si C Si C Si C Si C Si C Si C Si C", "substrate_atoms": 70, "positions_from_the_learned_potential_A": [[-1.95, 4.44, 6.83], [-3.9, 0.07, 7.91], [-1.95, 3.03, 7.86], [-3.9, 2.6, 7.74], [-1.95, 1.2, 9.15], [-1.95, 3.96, 9.41], [-3.9, 2.79, 10.68], [-1.95, 0.07, 10.64], [-3.9, 5.5, 10.65], [-1.95, 4.14, 12.03], [-1.95, 1.38, 12.03], [-3.9, 0.0, 13.41], [-1.95, 2.76, 13.41], [-3.9, 2.76, 13.41], [-1.95, 1.38, 14.79], [-1.95, 4.14, 14.79], [-3.9, 2.76, 16.17], [-1.95, 0.0, 16.17], [-3.9, 0.0, 16.17], [-1.95, 4.14, 17.55], [-1.95, 1.38, 17.55], [-3.9, 0.0, 18.93], [-1.95, 2.76, 18.93], [-3.9, 2.76, 18.93], [-1.91, 1.36, 20.33], [-1.93, 4.1, 20.4], [-3.98, 2.82, 21.77], [-2.02, 0.03, 21.63], [-3.88, 5.48, 21.59], [-2.19, 4.32, 23.3], [-2.09, 1.56, 23.14], [-3.96, 0.28, 24.52], [-1.77, 2.98, 24.42], [-3.24, 2.45, 25.46], [-0.69, 4.12, 25.68], [-5.85, 4.44, 6.83], [-7.8, 0.07, 7.91], [-5.85, 3.03, 7.86], [-7.8, 2.6, 7.74], [-5.85, 1.2, 9.15], [-5.85, 3.96, 9.41], [-7.8, 2.79, 10.68], [-5.85, 0.07, 10.64], [-7.8, 5.5, 10.65], [-5.85, 4.14, 12.03], [-5.85, 1.38, 12.03], [0.0, 0.0, 13.41], [-5.85, 2.76, 13.41], [0.0, 2.76, 13.41], [-5.85, 1.38, 14.79], [-5.85, 4.14, 14.79], [0.0, 2.76, 16.17], [-5.85, 0.0, 16.17], [0.0, 0.0, 16.17], [-5.85, 4.14, 17.55], [-5.85, 1.38, 17.55], [0.0, 0.0, 18.93], [-5.85, 2.76, 18.93], [0.0, 2.76, 18.93], [-5.9, 1.24, 20.24], [-5.85, 3.97, 20.44], [-7.74, 2.79, 21.57], [-5.84, 0.08, 21.7], [-0.01, 5.43, 21.76], [-5.58, 4.12, 23.56], [-5.72, 1.32, 22.95], [-0.11, 0.43, 24.12], [-6.5, 3.69, 25.12], [-7.72, 2.73, 24.01], [-6.13, 5.52, 25.72], [-6.58, 4.03, 43.37], [-5.74, 0.08, 43.57], [-6.44, 1.08, 42.18], [-5.76, 2.88, 42.16], [-6.45, 3.85, 40.58], [-5.79, 0.16, 40.6], [-6.44, 1.08, 39.08], [-5.78, 2.91, 39.08], [-6.44, 3.85, 37.56], [-5.79, 0.16, 37.56], [-6.44, 1.09, 36.03], [-5.79, 2.92, 36.03], [-6.44, 3.85, 34.51], [-5.79, 0.16, 34.51], [-6.44, 1.09, 32.98], [-5.79, 2.92, 32.98], [-6.44, 3.84, 31.45], [-5.79, 0.15, 31.47], [-6.46, 1.07, 29.94], [-5.78, 2.9, 29.92], [-6.45, 3.82, 28.38], [-5.78, 0.12, 28.44], [-6.55, 1.03, 26.99], [-5.75, 2.8, 26.81], [-1.37, 2.19, 43.37], [-0.53, 3.76, 43.57], [-1.24, 4.76, 42.18], [-0.56, 1.04, 42.16], [-1.24, 2.01, 40.58], [-0.59, 3.84, 40.6], [-1.24, 4.76, 39.08], [-0.58, 1.07, 39.08], [-1.24, 2.01, 37.56], [-0.58, 3.83, 37.56], [-1.24, 4.76, 36.03], [-0.58, 1.08, 36.03], [-1.24, 2.01, 34.51], [-0.58, 3.83, 34.51], [-1.24, 4.76, 32.98], [-0.58, 1.08, 32.98], [-1.24, 2.01, 31.45], [-0.58, 3.83, 31.47], [-1.24, 4.77, 29.95], [-0.59, 1.09, 29.94], [-1.24, 2.03, 28.36], [-0.57, 3.84, 28.44], [-1.33, 4.9, 27.04], [-0.58, 1.08, 26.93], [-3.97, 0.35, 43.37], [-3.13, 1.92, 43.57], [-3.84, 2.92, 42.18], [-3.16, 4.72, 42.16], [-3.84, 0.17, 40.58], [-3.19, 2.0, 40.6], [-3.84, 2.92, 39.08], [-3.18, 4.75, 39.08], [-3.84, 0.17, 37.56], [-3.18, 2.0, 37.56], [-3.84, 2.93, 36.03], [-3.18, 4.75, 36.03], [-3.84, 0.17, 34.51], [-3.18, 2.0, 34.51], [-3.84, 2.93, 32.98], [-3.18, 4.75, 32.98], [-3.84, 0.17, 31.46], [-3.19, 2.0, 31.46], [-3.83, 2.93, 29.92], [-3.19, 4.76, 29.95], [-3.84, 0.17, 28.38], [-3.19, 2.0, 28.39], [-3.82, 3.04, 26.93], [-3.17, 4.75, 26.96]], "relaxed_positions_A": [[-1.95, 4.44, 6.83], [-3.9, 0.07, 7.91], [-1.95, 3.03, 7.86], [-3.9, 2.6, 7.74], [-1.95, 1.2, 9.15], [-1.95, 3.96, 9.41], [-3.9, 2.79, 10.68], [-1.95, 0.07, 10.64], [-3.9, 5.5, 10.65], [-1.95, 4.14, 12.03], [-1.95, 1.38, 12.03], [-3.9, 0.0, 13.41], [-1.95, 2.76, 13.41], [-3.9, 2.76, 13.41], [-1.95, 1.38, 14.79], [-1.95, 4.14, 14.79], [-3.9, 2.76, 16.17], [-1.95, 0.0, 16.17], [-3.9, 0.0, 16.17], [-1.95, 4.14, 17.55], [-1.95, 1.38, 17.55], [-3.9, 0.0, 18.93], [-1.95, 2.76, 18.93], [-3.9, 2.76, 18.93], [-1.92, 1.36, 20.31], [-1.93, 4.11, 20.38], [-3.98, 2.83, 21.76], [-2.01, 0.04, 21.62], [-3.88, 5.49, 21.57], [-2.16, 4.32, 23.27], [-2.09, 1.56, 23.11], [-3.96, 0.28, 24.5], [-1.75, 2.97, 24.43], [-3.28, 2.47, 25.4], [-0.67, 4.11, 25.66], [-5.85, 4.44, 6.83], [-7.8, 0.07, 7.91], [-5.85, 3.03, 7.86], [-7.8, 2.6, 7.74], [-5.85, 1.2, 9.15], [-5.85, 3.96, 9.41], [-7.8, 2.79, 10.68], [-5.85, 0.07, 10.64], [-7.8, 5.5, 10.65], [-5.85, 4.14, 12.03], [-5.85, 1.38, 12.03], [0.0, 0.0, 13.41], [-5.85, 2.76, 13.41], [0.0, 2.76, 13.41], [-5.85, 1.38, 14.79], [-5.85, 4.14, 14.79], [0.0, 2.76, 16.17], [-5.85, 0.0, 16.17], [0.0, 0.0, 16.17], [-5.85, 4.14, 17.55], [-5.85, 1.38, 17.55], [0.0, 0.0, 18.93], [-5.85, 2.76, 18.93], [0.0, 2.76, 18.93], [-5.89, 1.26, 20.23], [-5.85, 4.0, 20.39], [-7.71, 2.79, 21.58], [-5.83, 0.06, 21.75], [-0.02, 5.47, 21.72], [-5.68, 4.22, 23.41], [-5.7, 1.38, 22.92], [-0.11, 0.42, 24.1], [-6.53, 3.7, 25.11], [-7.71, 2.71, 24.0], [-6.12, 5.51, 25.68], [-6.58, 4.03, 43.36], [-5.74, 0.08, 43.56], [-6.45, 1.09, 42.17], [-5.77, 2.88, 42.15], [-6.45, 3.85, 40.57], [-5.8, 0.16, 40.59], [-6.45, 1.09, 39.07], [-5.79, 2.91, 39.07], [-6.45, 3.85, 37.55], [-5.79, 0.16, 37.55], [-6.45, 1.09, 36.02], [-5.79, 2.92, 36.02], [-6.45, 3.85, 34.5], [-5.79, 0.16, 34.5], [-6.45, 1.09, 32.97], [-5.79, 2.92, 32.97], [-6.45, 3.85, 31.44], [-5.79, 0.16, 31.45], [-6.46, 1.08, 29.93], [-5.79, 2.9, 29.9], [-6.47, 3.83, 28.37], [-5.79, 0.13, 28.42], [-6.55, 1.03, 26.96], [-5.76, 2.8, 26.79], [-1.38, 2.19, 43.36], [-0.54, 3.76, 43.56], [-1.25, 4.77, 42.17], [-0.57, 1.04, 42.15], [-1.25, 2.01, 40.57], [-0.59, 3.84, 40.59], [-1.25, 4.76, 39.07], [-0.59, 1.07, 39.07], [-1.25, 2.01, 37.55], [-0.59, 3.84, 37.55], [-1.25, 4.77, 36.02], [-0.59, 1.08, 36.02], [-1.25, 2.01, 34.5], [-0.59, 3.84, 34.5], [-1.25, 4.77, 32.97], [-0.59, 1.08, 32.97], [-1.25, 2.01, 31.44], [-0.59, 3.84, 31.46], [-1.25, 4.78, 29.94], [-0.6, 1.09, 29.92], [-1.25, 2.03, 28.35], [-0.58, 3.84, 28.42], [-1.33, 4.89, 27.03], [-0.6, 1.08, 26.89], [-3.98, 0.35, 43.36], [-3.14, 1.92, 43.56], [-3.85, 2.93, 42.17], [-3.17, 4.72, 42.15], [-3.85, 0.17, 40.57], [-3.2, 2.0, 40.59], [-3.85, 2.93, 39.07], [-3.19, 4.75, 39.07], [-3.85, 0.17, 37.55], [-3.19, 2.0, 37.55], [-3.85, 2.93, 36.02], [-3.19, 4.76, 36.02], [-3.85, 0.17, 34.5], [-3.19, 2.0, 34.5], [-3.85, 2.93, 32.97], [-3.19, 4.76, 32.97], [-3.85, 0.17, 31.44], [-3.19, 2.0, 31.44], [-3.84, 2.94, 29.91], [-3.19, 4.77, 29.93], [-3.84, 0.18, 28.36], [-3.2, 2.01, 28.37], [-3.83, 3.04, 26.91], [-3.17, 4.76, 26.93]], "largest_force_eV_per_A": 0.056}, "notes_on_the_results": {"warnings": ["The slab of SrTiO₃ carries a field, by which its levels are put 0.12 eV lower at the interface than in its middle. The values are less sure for that.", "SrTiO₃'s bare levels, and so the dipole, are those of its partly filled plane, and may be far from a real surface's. So may the line-up, where the crystals hardly bond.", "The slab of SiC carries a field, by which its levels are put 0.34 eV higher at the interface than in its middle. The values are less sure for that.", "Alone, the slab of SiC has states deep in its gap, as a face that isn't fully reconstructed does. Its bare levels, the dipole and the work may therefore be far from a real surface's, and so may the line-up where the crystals hardly bond.", "The joined cell has rearranged, moving an atom of O in SrTiO₃ by 1.4 Å, and another search could end elsewhere.", "The crystals have begun to react or mix, and the values include that. These atoms have lost at least half of their shortest bonds to their own crystal, and are bonded to the other: 1 O of SrTiO₃ (from Ti to Si)."]}, "run_times": ["structure search with the learned potential PET-MAD and D3 (142 atoms): 595 s on 16 vCPUs (AMD EPYC).", "r²SCAN+rVV10 potentials and edges of a bulk crystal in our DFT code, 2 runs (2 to 5 atoms): 4 to 6 s each on 16 vCPUs (AMD EPYC, Intel Xeon).", "HSE06 band edges of a bulk crystal in our DFT code, 2 runs (2 to 5 atoms): 5 to 8 s each on 16 vCPUs (Intel Xeon).", "r²SCAN+rVV10 relaxation of a slab in our DFT code, 3 runs (70 to 142 atoms): 36 to 425 s each on 16 vCPUs (AMD EPYC, Intel Xeon).", "r²SCAN+rVV10 single point of a slab in our DFT code, 3 runs (70 to 142 atoms): 18 to 142 s each on 16 vCPUs (AMD EPYC, Intel Xeon)."]}